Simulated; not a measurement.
{"series": "Adsorption of HCl on bare oxides", "what_changes": "the oxide", "about": "These values are gathered from the members' own records, and the series may have further members that aren't given here. A pair of members is compared in the methods that have both. The methods disagree on it if two put it in opposite orders, each by more than any stated margin, and it's otherwise too close to tell if one is within that margin. Signs are counted likewise. A percentage is null where the mean size is within the margin. Agreement between methods doesn't show that they're right.", "quantities": [{"quantity": "adsorption energy, in eV", "methods_and_checks": ["Plane-wave PAW DFT, with one adsorbate in a periodic slab's cell. A learned potential proposed the poses, r²SCAN+rVV10 relaxed the best, and the other functionals took its lowest structure, which they relaxed again on metals and left as it was elsewhere, so another form may be lower in them. Each value is for the lowest structure found in which the adsorbate stays whole, counted from the clean slab and the free adsorbate, and is negative for binding. A member that reacted in every start, or in effect in its lowest structure, is missing. Reactions weren't searched for and no barrier was calculated, so a member with no remark on a lower product may be only metastable too. Members can also differ in their cell, as each one's coverage shows, and unlike surfaces in their slab's thickness and in how fully they're ended."], "members": [{"member": "bare α-quartz SiO₂(0001), closed by siloxane bridges", "note": "0.7 per nm²; hydrogen-bonded; its class is unchecked against measurements", "r²SCAN+rVV10": -0.21, "rev-vdW-DF2": -0.19, "RPBE-D3": -0.24, "HSE06-D3": -0.24, "ωB97M-V": -0.21}, {"member": "bare anatase TiO₂(101)", "note": "0.9 per nm²; Cl bonded to the surface's Ti at 2.85 Å, hydrogen-bonded; its class is unchecked against measurements", "r²SCAN+rVV10": -0.59, "rev-vdW-DF2": -0.49, "RPBE-D3": -0.44, "HSE06-D3": -0.57, "ωB97M-V": -0.53}, {"member": "bare β-Ga₂O₃(010)", "note": "0.7 per nm²; Cl partly bonded to the surface's Ga at 2.72 Å; counted from a metastable form of the clean slab; the search also met a lower product of a reaction, at -2.92 eV in r²SCAN+rVV10; its class is unchecked against measurements", "r²SCAN+rVV10": -0.39, "rev-vdW-DF2": -0.29, "RPBE-D3": -0.21, "HSE06-D3": -0.33, "ωB97M-V": -0.35}, {"member": "bare bixbyite Y₂O₃(111)", "note": "0.5 per nm²; Cl bonded to the surface's Y at 3.26 Å; the search also met a lower product of a reaction, at -3.52 eV in r²SCAN+rVV10; its class is unchecked against measurements", "r²SCAN+rVV10": -0.44, "rev-vdW-DF2": -0.37, "RPBE-D3": -0.3, "HSE06-D3": -0.44, "ωB97M-V": -0.44}, {"member": "bare α-MoO₃(010)", "note": "0.8 per nm²; hydrogen-bonded; its class is unchecked against measurements", "r²SCAN+rVV10": -0.19, "rev-vdW-DF2": -0.14, "RPBE-D3": -0.15, "HSE06-D3": -0.19, "ωB97M-V": -0.17}, {"member": "bare bixbyite In₂O₃(111)", "note": "0.6 per nm²; no bond to the surface; the search also met a lower product of a reaction, at -2.81 eV in r²SCAN+rVV10; its class is unchecked against measurements", "r²SCAN+rVV10": -0.4, "rev-vdW-DF2": -0.31, "RPBE-D3": -0.29, "HSE06-D3": -0.37, "ωB97M-V": -0.4}, {"member": "bare hexagonal La₂O₃(0001)", "note": "0.8 per nm²; Cl bonded to the surface's La at 3.22 Å; the search also met a lower product of a reaction, at -1.96 eV in r²SCAN+rVV10; its class is unchecked against measurements", "r²SCAN+rVV10": -0.27, "rev-vdW-DF2": -0.22, "RPBE-D3": -0.16, "HSE06-D3": -0.31, "ωB97M-V": -0.27}, {"member": "bare monoclinic WO₃(001)", "note": "0.9 per nm²; Cl bonded to the surface's W at 2.84 Å, hydrogen-bonded; its class is unchecked against measurements", "r²SCAN+rVV10": -0.65, "rev-vdW-DF2": -0.54, "RPBE-D3": -0.38, "HSE06-D3": -0.56, "ωB97M-V": -0.53}], "agreement": {"margin": 0.05, "all methods": {"on_each_member's_sign": {"agree": 8, "disagree": 0}, "on_each_pair's_order": {"agree": 18, "disagree": 2, "too_close_to_tell": 8}}, "rev-vdW-DF2 against r²SCAN+rVV10": {"on_each_member's_sign": {"agree": 8, "disagree": 0}, "on_each_pair's_order": {"agree": 22, "disagree": 0, "too_close_to_tell": 6}, "mean_difference": 0.0738, "mean_absolute_difference_as_percent_of_the_mean_size": 18.8, "mean_absolute_difference_in_changes_between_members_as_percent_of_their_mean_size": 18.6}, "RPBE-D3 against r²SCAN+rVV10": {"on_each_member's_sign": {"agree": 8, "disagree": 0}, "on_each_pair's_order": {"agree": 18, "disagree": 2, "too_close_to_tell": 8}, "mean_difference": 0.121, "mean_absolute_difference_as_percent_of_the_mean_size": 32.8, "mean_absolute_difference_in_changes_between_members_as_percent_of_their_mean_size": 52.3}, "HSE06-D3 against r²SCAN+rVV10": {"on_each_member's_sign": {"agree": 8, "disagree": 0}, "on_each_pair's_order": {"agree": 22, "disagree": 0, "too_close_to_tell": 6}, "mean_difference": 0.0163, "mean_absolute_difference_as_percent_of_the_mean_size": 8.6, "mean_absolute_difference_in_changes_between_members_as_percent_of_their_mean_size": 26.1}, "ωB97M-V against r²SCAN+rVV10": {"on_each_member's_sign": {"agree": 8, "disagree": 0}, "on_each_pair's_order": {"agree": 23, "disagree": 0, "too_close_to_tell": 5}, "mean_difference": 0.03, "mean_absolute_difference_as_percent_of_the_mean_size": 7.6, "mean_absolute_difference_in_changes_between_members_as_percent_of_their_mean_size": 22.7}}}]}